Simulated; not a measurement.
{"formula": "HfVSb", "space_group": "I4/mmm", "property": "plasma frequency and Fermi velocity", "method": {"name": "r²SCAN", "program": "The DFT code and BoltzTraP2 26.3.1", "known_error": "In our tests on 28 metals, its plasma frequencies missed the measured ones by 13% in the median and were mostly too high, most of all in the magnets Fe and FeSn, at 1.7 and 2.6 times the measured."}, "notes": ["BoltzTraP2 interpolated the bands from 278 irreducible k-points. The sums over the Fermi surface are at 300 K, without spin–orbit coupling. The plasma frequency is Drude's, unscreened. All electrons are taken to have one mean free path λ, which isn't calculated. Correlations that make electrons heavier are left out.", "These are the figures of the magnetic order that is given, and can change much with that order."], "caution": "The crystal's structure or ground state is in some doubt; see the notes after the results.", "structure": {"cell": {"a": 4.031, "c": 14.268}, "sites": [["Hf", "4e", 0, 0, 0.1636], ["V", "4c", 0, 0.5, 0], ["Sb", "4e", 0, 0, 0.367]], "relaxed_in": "r²SCAN", "starting_structure": "a guess, made by putting other elements into a structure that a learned potential had relaxed, and scaling its cell"}, "values": {"plasma_frequency_eV": 2.98, "rms_fermi_velocity_1e5_m_per_s": 3.65, "resistivity_times_mean_free_path_1e-16_ohm_m2": 21.2, "lowest_plasma_frequency_eV": 2.51, "highest_plasma_frequency_eV": 3.19, "resistivity_times_mean_free_path_along_best_axis_1e-16_ohm_m2": 18.6, "resistivity_times_mean_free_path_along_worst_axis_1e-16_ohm_m2": 29.1}, "ground_state": {"method": "r²SCAN", "program": "dft", "energy_above_hull_meV_per_atom": 12, "magnetic_order": "antiferromagnetic"}, "notes_on_the_results": {"notes": ["The plasma frequency is 3.19 eV in the ab plane and 2.51 along c, with a root mean square of 2.98. On their own k-mesh, these sums have 0.49 states per eV and atom at the Fermi level.", "The resistivity times λ is 18.6 × 10⁻¹⁶ Ω m² in the ab plane and 29.1 along c, with a harmonic mean of 21.2.", "The remaining notes are on the crystal's structure and ground state.", "Only some starts reach its moments, and DFT often gives such a metal moments that the real one lacks, so this one's may not be real."]}, "run_times": {"this_property": ["r²SCAN single point with band energies, 3 runs (6 atoms, 800 k-points, spin-polarised): from 14 s (bands at 147 k-points) to 30 s (bands at 320 k-points) on 16 vCPUs (AMD EPYC), summing to 69 s.", "BoltzTraP2, band interpolation and Boltzmann transport, 2 runs (6 atoms): 5 s (8 bands, 147 irreducible k-points) and 7 s (10 bands, 278 irreducible k-points) on 4 vCPUs (AMD EPYC).", "Together these used 19 vCPU-minutes."]}}